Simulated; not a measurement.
{"formula": "YB12H12", "space_group": "C2/c", "property": "effective masses", "method": {"name": "r²SCAN without spin–orbit coupling or phonons, as the bare bands' conductivity masses, averaged over each edge's carriers at 300 K", "program": "The DFT code and BoltzTraP2 26.3.1", "known_error": "We have no test on magnets or on bands as narrow as its holes', whose masses depend strongly on the functional, and whose real carriers often hop as small polarons."}, "notes": ["The layers lie in the ab plane.", "A carrier's mass is the harmonic mean over directions.", "The distance to the next band is the least at one k-point, among the states within 0.1 eV of the edge.", "The moments are held in their order, which a real crystal may have lost at 300 K. Another order, even of nearly the same energy, can halve or double a heavy mass.", "Values are capped at 50 mₑ. A heavier mass is only rough, and the interpolation's noise can make it far too light.", "Coordinates of k are in the reciprocal axes of the conventional cell.", "The remaining notes are on the crystal's structure and ground state.", "r²SCAN can choose the wrong magnetic order, or give one to a crystal that really has none."], "caution": "Some of these results are doubtful; see the notes after them.", "values": {"electron_mass_mₑ": 1.5, "electron_masses_by_direction_mₑ": {"along b": 0.66, "along a": 2.2, "along c": "over 50"}, "electron_mass_within_layers_mₑ": 1.0, "electron_density_of_states_mass_mₑ": 3.8, "effective_density_of_conduction_states_at_300_K_per_cm3": 1.8e+20, "conduction_bottom_at": "near k = (0.35, 0, −0.02)", "distance_to_the_next_conduction_band_of_its_spin_eV": 0.04, "hole_mass_mₑ": 6.6, "hole_masses_by_direction_mₑ": {"along a": 2.4, "along b": 28, "normal to the ab plane": "over 50"}, "hole_mass_within_layers_mₑ": 4.5, "hole_density_of_states_mass_mₑ": 9.0, "effective_density_of_valence_states_at_300_K_per_cm3": 6.8e+20, "valence_top_at": "near k = (0.58, 0.05, −0.01)", "distance_to_the_next_valence_band_of_its_spin_eV": "over 3"}, "structure": {"cell": {"a": 6.683, "b": 12.378, "c": 12.407, "beta": 91.78}, "sites": [["Y", "4e", 0, 0.1907, 0.25], ["B", "8f", 0.0429, 0.1408, 0.8867], ["B", "8f", 0.0874, 0.0258, 0.8051], ["B", "8f", 0.0889, 0.2567, 0.805], ["B", "8f", 0.1582, 0.2119, 0.6755], ["B", "8f", 0.1615, 0.0689, 0.6742], ["B", "8f", 0.2384, 0.1407, 0.7932], ["H", "8f", 0.0761, 0.1413, -0.0187], ["H", "8f", 0.0913, 0.3576, 0.1718], ["H", "8f", 0.1545, 0.0545, 0.3486], ["H", "8f", 0.1605, 0.3378, 0.8435], ["H", "8f", 0.2239, 0.4804, 0.3779], ["H", "8f", 0.2254, 0.2392, 0.3808]], "relaxed_in": "r²SCAN", "starting_structure": "a guess, made by putting other elements into another crystal's structure, and relaxing or resizing it with learned potentials"}, "ground_state": {"method": "r²SCAN", "program": "dft", "energy_above_hull_meV_per_atom": 0, "magnetic_order": "antiferromagnetic"}, "notes_on_the_results": {"notes": ["Electrons, whose edge lies at a point near k = (0.35, 0, −0.02): 0.66 mₑ along b, 2.18 along a and 52 along c, with a harmonic mean of 1.51. Within the layers the mass runs from 0.66 mₑ along b to 2.18 along a, with a harmonic mean of 1.01. Their density-of-states mass, with all bands and valleys, is 3.78 mₑ. At the edge's own wavevector, the next band of its spin lies 0.13 eV higher. Among the states within 0.1 eV of the edge, that vertical distance falls to about 0.04 eV.", "Holes, whose edge lies at a point near k = (0.58, 0.05, −0.01): 2.42 mₑ along a, 27.7 along b and 130 normal to the ab plane, with a harmonic mean of 6.56. Within the layers the mass runs from 2.42 mₑ along a to 27.7 along b, with a harmonic mean of 4.45. Their density-of-states mass, with all bands and valleys, is 8.98 mₑ. At the edge's own wavevector, the next band of its spin lies 4.49 eV lower. Among the states within 0.1 eV of the edge, that vertical distance falls to about 4.37 eV.", "HSE06 puts the conduction bottom at zone-boundary point k = (0, 0, 0.5), so the electrons' masses may differ from these.", "The remaining notes are on the crystal's structure and ground state.", "Where a spin is spread over several atoms, as here, the gap in r²SCAN was typically about half of HSE06's in our tests."]}, "run_times": {"this_property": ["r²SCAN single point with band energies, 6 runs (50 atoms, 75 k-points, spin-polarised): from 30 s (bands at 2 k-points) to 2.7 min (bands at 320 k-points) on 16 vCPUs (AMD EPYC), summing to 9.7 min.", "BoltzTraP2, band interpolation and Boltzmann transport (50 atoms, 10 bands, 504 irreducible k-points): 5 s on 4 vCPUs (Intel Xeon).", "Together these used 2.6 vCPU-hours."]}}